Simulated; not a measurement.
{"material": "F-43m ZnS(110) on F-43m GaP(110)", "family": "junctions of semiconductors and insulators", "design": {"substrate": "GaP", "film": "ZnS", "fit": 1}, "method": "One abrupt interface between two stoichiometric slabs in vacuum, at 0 K, with the film strained to the substrate. Indices are on the axes of each space group's standard setting. Each crystal was relaxed beforehand in r²SCAN+rVV10 in VASP. The learned potential PET-MAD ranked its faces and endings, and with D3 chose the arrangement, and but for magnetic metals and some other magnets set the film's thinning and inner displacements and each slab's far face, which DFT holds as they are. r²SCAN+rVV10 in our DFT code (PAW, 480 eV, dipole correction) relaxed up to 6 Å on each side of the interface, and the same atoms of each slab alone, for up to three pairs of endings. The values are those of the pair with the highest work of separation less the cost of its two cuts, which is the potential's less what the bare slabs gain in DFT. Band edges are those of the unstrained bulk crystals in HSE06, plus any spin–orbit shift from r²SCAN in VASP, lined up by the atoms' potentials in each slab's middle, and followed to the interface along any field there.", "check_against_measurements": {"summary": "The valence offsets were compared with published measurements on 103 pairs, whatever face was measured, and the conduction offsets on 40, many of them derived from measured gaps. They were 0.91 and 0.93 eV off (root mean square). Half of the valence offsets were within 0.38 eV, but 19 missed by over 1 eV, and the worst by 3.9 eV. Sorted afterwards, those with a face that is said to be made neutral by a partly filled plane, or with a warning of a field, did no better than predicting no change, and those with a gap of over 6 eV were about 1.2 eV off. The work and the dipole are unchecked. About a fifth of the library was added after this comparison: most of its magnets, ordered alloys and semimetals, every crystal of over 24 atoms, and those with Pr, Nd or a noble gas.", "properties": {"valence offset": {"bar": "missed, with a mean error in a change of 0.92 eV, against a bar of 0.35 and 1.76 for predicting no change", "least_change_taken_as_resolved": "0.95 eV"}, "conduction offset": {"bar": "missed, with a mean error in a change of 0.70 eV, against a bar of 0.35 and 1.42 for predicting no change", "least_change_taken_as_resolved": "0.95 eV"}}}, "known_limit": "Our DFT code often warns that a k-mesh, which is shifted off Γ, lacks the crystal's symmetry. For 107 bulk crystals with that warning, the HSE06 gaps were within 0.1 eV of VASP's. Its effect on the slabs is untested.", "warnings": ["Nothing tests how far the two crystals would react in time, or whether this interface could be grown. Other faces, endings or oxygen contents can give very different values."], "substrate": {"formula": "GaP", "space_group": "F-43m", "lattice_lengths_A": [5.434, 5.434, 5.434], "face": "(110)", "cells_in_the_ending": 1, "outer_planes_before_relaxing": "GaP, GaP at 1.9 Å", "on_the_relaxed_bare_face": "each element's outermost atom lies at a depth of 0.0 Å for P and 0.6 Å for Ga", "hse06_gap_eV": 2.21, "r2scan_rvv10_gap_without_spin_orbit_coupling_eV": 1.79, "spin_orbit_coupling_included": true, "bare_ionisation_energy_eV": 5.75, "bare_electron_affinity_eV": 3.54}, "film": {"formula": "ZnS", "space_group": "F-43m", "lattice_lengths_A": [5.37, 5.37, 5.37], "face": "(110)", "cells_in_the_ending": 1, "outer_planes_before_relaxing": "ZnS, ZnS at 1.9 Å", "on_the_relaxed_bare_face": "each element's outermost atom lies at a depth of 0.0 Å for S and 0.5 Å for Zn", "note": "The lattice lengths are the unstrained crystal's, and the bare levels the strained film's.", "hse06_gap_eV": 3.4, "r2scan_rvv10_gap_without_spin_orbit_coupling_eV": 2.7, "spin_orbit_coupling_included": true, "bare_ionisation_energy_eV": 6.78, "bare_electron_affinity_eV": 3.37}, "fit": "1 cell of ZnS(110) on 1 of GaP(110), with [1-10] along [1-10], in 20.9 Å² and 40 atoms; the film is strained by +1.2% and +1.2% in the plane and −0.8% along its normal", "values": {"valence_offset_eV": -1.09, "conduction_offset_eV": 0.1, "work_of_separation_J_per_m2": 1.66, "shortest_distance_across_A": 2.32, "interface_dipole_eV": -0.06, "alignment": "between types I and II, as the two conduction edges are nearly level"}, "standard_errors": {}, "definitions": {"valence_offset_eV": "The film's valence edge less the substrate's.", "conduction_offset_eV": "The film's conduction edge less the substrate's.", "work_of_separation_J_per_m2": "The energy to part the interface into two relaxed slabs, with the film still strained.", "shortest_distance_across_A": "The shortest distance between an atom of the substrate and one of the film.", "interface_dipole_eV": "How far joining raises the film's levels against the substrate's, from where a common vacuum level puts them."}, "search": ["the learned potential PET-MAD, with D3's dispersion, relaxed 32 placings, and has a work of separation of 1.60 J/m² for this one", "GaP ends, before relaxing and in one cell of its face, in GaP, GaP at 1.9 Å", "ZnS ends, before relaxing and in one cell of its face, in ZnS, ZnS at 1.9 Å"], "other_endings": [], "bonding": "shortest distance across 2.32 Å (Zn–P, the film's atom first); contacts within 1.17 times their covalent radii and 0.7 Å of both atoms' shortest: Zn–P 4.8 per nm² at 2.32 Å, S–Ga 4.8 per nm² at 2.36 Å", "structure": {"cell_A": [[3.843, 0.0, 0.0], [0.0, 5.434, 0.0], [0.0, 0.0, 50.4]], "symbols": "Ga P Ga P Ga P Ga P Ga P Ga P Ga P Ga P Ga P Ga P Zn S Zn S Zn S Zn S Zn S Zn S Zn S Zn S Zn S Zn S", "substrate_atoms": 20, "positions_from_the_learned_potential_A": [[1.92, 2.34, 7.59], [3.84, 1.2, 6.99], [3.84, 0.0, 9.04], [1.92, 4.08, 9.12], [1.92, 2.7, 11.05], [3.84, 1.34, 11.01], [0.0, 0.0, 12.95], [1.92, 4.08, 12.95], [1.92, 2.72, 14.87], [0.0, 1.36, 14.87], [0.0, 0.0, 16.79], [1.92, 4.08, 16.79], [1.92, 2.72, 18.72], [0.0, 1.36, 18.72], [0.0, 5.43, 20.63], [1.92, 4.08, 20.63], [1.92, 2.72, 22.54], [3.84, 1.36, 22.55], [3.84, 5.36, 24.4], [1.92, 4.03, 24.47], [3.84, 4.88, 42.86], [1.92, 3.84, 43.41], [1.92, 2.54, 41.5], [3.84, 1.2, 41.41], [0.0, 5.25, 39.52], [1.92, 3.9, 39.56], [1.92, 2.54, 37.66], [3.84, 1.2, 37.66], [0.0, 5.26, 35.77], [1.92, 3.92, 35.77], [1.92, 2.54, 33.89], [3.84, 1.2, 33.89], [0.0, 5.26, 32.01], [1.92, 3.92, 32.01], [1.92, 2.54, 30.13], [3.84, 1.2, 30.12], [3.84, 5.25, 28.24], [1.92, 3.91, 28.26], [1.92, 2.62, 26.3], [3.84, 1.23, 26.37]], "relaxed_positions_A": [[1.92, 2.34, 7.59], [3.84, 1.2, 6.99], [3.84, 0.0, 9.04], [1.92, 4.08, 9.12], [1.92, 2.7, 11.05], [3.84, 1.34, 11.01], [0.0, 0.0, 12.95], [1.92, 4.08, 12.95], [1.92, 2.72, 14.87], [0.0, 1.36, 14.87], [0.0, 0.0, 16.79], [1.92, 4.08, 16.79], [1.92, 2.72, 18.72], [0.0, 1.36, 18.72], [-0.0, 5.43, 20.64], [1.92, 4.08, 20.63], [1.92, 2.72, 22.55], [3.84, 1.36, 22.56], [3.84, 5.36, 24.42], [1.92, 4.03, 24.49], [3.84, 4.88, 42.88], [1.92, 3.84, 43.43], [1.92, 2.54, 41.52], [3.84, 1.2, 41.43], [-0.0, 5.25, 39.54], [1.92, 3.9, 39.58], [1.92, 2.54, 37.68], [3.84, 1.2, 37.68], [-0.0, 5.26, 35.79], [1.92, 3.92, 35.79], [1.92, 2.54, 33.91], [3.84, 1.2, 33.91], [-0.0, 5.26, 32.02], [1.92, 3.92, 32.02], [1.92, 2.54, 30.15], [3.84, 1.2, 30.14], [3.84, 5.25, 28.26], [1.92, 3.92, 28.27], [1.92, 2.62, 26.33], [3.84, 1.23, 26.38]], "largest_force_eV_per_A": 0.017}, "run_times": ["structure search with the learned potential PET-MAD and D3 (40 atoms): 95 s on 16 vCPUs (AMD EPYC).", "r²SCAN+rVV10 potentials and edges of a bulk crystal in our DFT code, 2 runs (2 atoms): 3 to 4 s each on 16 vCPUs (AMD EPYC).", "HSE06 band edges of a bulk crystal in our DFT code, 2 runs (2 atoms): 8 to 9 s each on 16 vCPUs (Intel Xeon).", "r²SCAN+rVV10 relaxation of a slab in our DFT code, 3 runs (20 to 40 atoms): 21 to 32 s each on 16 vCPUs (AMD EPYC, Intel Xeon).", "r²SCAN+rVV10 single point of a slab in our DFT code, 3 runs (20 to 40 atoms): 7 to 24 s each on 16 vCPUs (AMD EPYC, Intel Xeon)."]}